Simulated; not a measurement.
{"property": "structure and energy of a dislocation's core", "host": "C", "host_structure": "diamond-cubic", "dislocation": "90° Shockley partial", "burgers_vector": "1/6⟨112⟩, 1.45 Å long", "line": "⟨110⟩", "glide_plane": "{111}", "form": "glide set, with the single-period reconstruction", "series": "The 90° Shockley partial by host and by form, and the dislocations of diamond.", "cell": "A periodic cell of 288 atoms, 5.0 Å long along the line, has two straight dislocations of opposite sign, joined by a ribbon of intrinsic stacking fault. Each lies 12 Å from the nearest other, and the cell was strained to cancel its mean stress, except along the line.", "method": "Plane-wave PAW DFT, at 0 K, with no vibrations or spin–orbit coupling. Every run has a cutoff of 330 eV (the middle of its fade, and below the program's default for many elements) and Gaussian smearing of 0.01 eV. r²SCAN relaxed the structures, at its own lattice. The values in HSE06 and a dielectric-dependent r²SCAN hybrid (17.3% exact exchange, which is 1/ε∞ in r²SCAN) are single points on those. Each supercell's energy follows the DFT code's search for lower electronic states, magnetic ones included. Forces are under 0.005 eV/Å on a 1×1×2 k-mesh that is shifted by a quarter step. The final energies and bands are on Γ-centred meshes, of 1×1×6 in r²SCAN, and 1×1×4 in HSE06 and the dielectric-dependent r²SCAN hybrid.", "search": "Classical potentials, fitted to other crystals of this sort or to this one, relaxed 708 starts from elasticity, some after heating. DFT relaxed 3 of their low or well-known forms. The learned potential PET-MAD then relaxed 320 random leaps from the lowest, and DFT relaxed 1 of its other forms. Only neutral cells of this period were tried.", "definition": "Energies are for each Å of one dislocation, as the mean of the two. The excess is over the same atoms in the perfect crystal, and depends on this cell. The core's energy is that less the array's anisotropic elastic energy and the fault's, such that a lone dipole of width d along x has 2 E_core + 2 K ln(d/b) + γd. So it depends on the choice of b as the core's radius. The excess volume is the cell's over the crystal's for the same atoms, at the crystal's length along the line. Forms are compared by the core's energy, with r²SCAN's elastic and fault energies in every method.", "known_errors": "This kind of calculation missed its check against measurements. Only 4 of 11 HSE06 level depths were within a factor of 1.5 (median error 61%), and those of partials in CdTe, ZnSe and GaN, which charge each other in these cells, were 680–850% too deep. r²SCAN matched 9 of 11 imaged forms, no better than guessing, missing AlN's edge and GaN's mixed core. Two spacings in CdTe were 1% and 11% too wide. Energies and bond lengths are unchecked. For the lowest forms of 12 partials and Lomer dislocations, a cell with 1.8 times the atoms changed the core's energy by 0.005 eV/Å (2%) on average, and the array's HSE06 gap by 0.05 eV (5%). Split and metallic cores can change several times as much. In 19 random cases, twice as many leaps from another seed found a lower form twice, by up to 0.015 eV/Å (4%), and once missed the first search's, by 0.07 eV/Å (12%). In 58 tests of r²SCAN, PBEsol and RPBE on small cells, these settings gave forces within 0.5% of those at 600 eV with the default cores.", "excess_energy_eV_per_ang": {"r²SCAN": 2.225, "HSE06": 2.258, "dielectric-dependent r²SCAN hybrid": 2.301}, "agreement": "They span 0.076 eV/Å, or 3% of their mean size.", "in_r²SCAN": {"core_energy_eV_per_ang": 0.813, "elastic_energy_eV_per_ang": 1.289, "prefactor_K_eV_per_ang": 0.618, "fault_energy_mJ_per_m2": 295, "excess_volume_ang3_per_ang": 0.9, "crystal": {"lattice_ang": {"a": 3.56}, "stiffness_GPa": {"C11": 1115, "C12": 120, "C44": 589}}}, "forms": {"energy_over_r²SCAN's_lowest_form_eV_per_ang": {"glide set, with the double-period reconstruction": {"r²SCAN": 0.0, "HSE06": 0.0, "dielectric-dependent r²SCAN hybrid": 0.0}, "glide set, with the single-period reconstruction": {"r²SCAN": 0.227, "HSE06": 0.228, "dielectric-dependent r²SCAN hybrid": 0.23}}, "agreement": "No method puts another form more than 0.005 eV/Å below r²SCAN's lowest.", "starts_that_gave_no_form_of_their_own": {"glide set, unreconstructed": "It became like the form: glide set, with the single-period reconstruction."}}, "Kohn_Sham_levels": {"about": "In eV above the perfect crystal's valence edge, as the potential at the atoms farthest from the cores places it, and at the mesh's k-points. Each lowest_empty_level includes any fall that r²SCAN finds on a mesh with 3×3 points across the line, which catches valleys away from Γ. They include the shifts from the array's strain and its fault. Where has_gap is false, bands overlap or are partly filled. bands has up to four filled and four empty ones that reach into the gap (in a magnetic cell each is one spin's), each as its lowest and highest level, its filling, and at its end nearest mid-gap its shares within 2.3 bonds of each core (where an even spread gives 0.12).", "r²SCAN": {"crystal's_gap": 4.38, "highest_filled_level": 0.03, "lowest_empty_level": 3.73, "has_gap": true}, "HSE06": {"crystal's_gap": 5.29, "highest_filled_level": 0.03, "lowest_empty_level": 4.73, "has_gap": true, "bands": [[4.73, 5.45, 0.0, 0.42, 0.43], [4.74, 5.45, 0.0, 0.44, 0.42], [4.86, 5.57, 0.0, 0.11, 0.11], [5.05, 5.6, 0.0, 0.16, 0.16]]}, "dielectric-dependent r²SCAN hybrid": {"crystal's_gap": 5.59, "highest_filled_level": 0.03, "lowest_empty_level": 5.0, "has_gap": true}}, "structure_in_r²SCAN": {"about": "z is along the line, and y normal to {111}. The atoms nearest to a core are given as element, x, y and z in Å from its middle, and Löwdin charge in e (less the cell's mean). Atoms count as bonded within 1.2 times the crystal's bond.", "cell_ang": [[12.36, -12.4, 0.0], [13.8, 12.4, 0.0], [0.0, 0.0, 5.03]], "one of the two cores": {"period_ang": 2.52, "in_5.03_ang_of_line": {"rings_of_3_4_5_or_7_atoms": {"5": 2, "7": 6}, "atoms_without_their_four_usual_neighbours": {}}, "shortest_and_longest_bonds_ang": {"C–C": [1.47, 1.67]}, "least_and_greatest_bond_angle_deg": [98, 131], "least_and_greatest_Voronoi_volume_percent_over_the_crystal's": [-7.9, 11.3], "atoms": ["C -0.66 -0.81 3.44 -0.01", "C -0.66 -0.81 0.92 -0.01", "C 0.90 -0.81 0.35 -0.01", "C 0.90 -0.81 2.87 -0.01", "C -1.31 -0.19 4.79 0.01", "C -1.31 -0.19 2.28 0.01", "C 1.54 -0.19 4.03 0.01", "C 1.54 -0.19 1.52 0.01", "C -1.09 1.36 2.43 0.00", "C -1.09 1.36 4.95 0.00", "C 1.31 1.37 1.34 0.00", "C 1.31 1.37 3.86 0.00", "C 0.50 1.86 0.03 -0.01", "C 0.50 1.86 2.55 -0.01", "C -0.90 -2.30 3.67 0.00", "C -0.90 -2.30 1.15 0.00", "C 1.14 -2.30 2.61 -0.01", "C 1.14 -2.30 0.10 -0.01", "C -1.81 1.92 3.70 0.00", "C -1.81 1.92 1.19 0.00", "C -0.24 -2.84 2.46 0.01", "C -0.24 -2.84 4.98 0.01", "C -2.83 -0.64 4.88 0.00", "C -2.83 -0.64 2.37 0.00"]}}, "run_times": ["r²SCAN relaxations of a clean dipole's atoms and cell, in the DFT code, 3 runs (288 atoms): 164 to 184 s each on 8 vCPUs (AMD EPYC).", "r²SCAN band edges of a clean dipole, in the DFT code, 2 runs (288 atoms): 12 to 21 s each on 16 vCPUs (AMD EPYC).", "r²SCAN band edges of a clean dipole, in the DFT code (288 atoms): 14 s on one H200.", "r²SCAN single point of a clean dipole, with a search for lower electronic states, in the DFT code (288 atoms): 109 s on 8 vCPUs (AMD EPYC).", "HSE06 single point of a clean dipole, with a search for lower electronic states, in the DFT code (288 atoms): 15 s on one H200.", "dielectric-dependent r²SCAN hybrid single point of a clean dipole, with a search for lower electronic states, in the DFT code (288 atoms): 26 s on one H200.", "r²SCAN relaxations of the stacking fault alone, in the DFT code (12 atoms): 13 s on 8 vCPUs (AMD EPYC).", "a search for other forms of the cores, with the learned potential PET-MAD, 2 runs (288 atoms): 505 to 521 s each on 16 vCPUs (AMD EPYC, Intel Xeon).", "r²SCAN single point of the perfect supercell, with a search for lower electronic states, in the DFT code (288 atoms): 95 s on 8 vCPUs (AMD EPYC).", "HSE06 single point of the perfect supercell, with a search for lower electronic states, in the DFT code (288 atoms): 19 s on one H200.", "dielectric-dependent r²SCAN hybrid single point of the perfect supercell, with a search for lower electronic states, in the DFT code (288 atoms): 19 s on one H100."]}